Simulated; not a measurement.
{"series": "Interstitials diffusing along the (112)[1-10] symmetric tilt boundary of MoSi2 (C11b)", "what_changes": "the moving element", "about": "These values are gathered from the members' own records, and the series may have further members that aren't given here. A pair of members is compared in the methods that have both. The methods disagree on it if two put it in opposite orders, each by more than any stated margin, and it's otherwise too close to tell if one is within that margin. Signs are counted likewise. A percentage is null where the mean size is within the margin. Agreement between methods doesn't show that they're right.", "quantities": [{"quantity": "migration barrier in the easiest direction, in eV", "methods_and_checks": ["r²SCAN forms and saddles in the DFT code, from a learned potential's search, with the other methods as single points on those structures, scaled to their own lattices. They're at 0 K, with one defect in a small periodic cell. Each migration barrier counts from the lowest state in its own cell, so a boundary that binds the mover can have a higher one than the crystal and still carry more. A migration barrier leaves out the cost of forming the defect. Antisites weren't sought beside a guest, while one of the host's own defects stands for any small group that was found with that atom less or more. Too few measurements could be compared to pass or fail our migration barriers in conducting compounds. The mean error of r²SCAN was 1.56 eV for 3 loosely measured activation energies of guests in films of TiN (205% of their size, with all of ours too high). Such measurements disagree widely, and a film may have open gaps between its grains."], "members": [{"member": "H as an interstitial", "r²SCAN": 0.68, "PBEsol": 0.81, "RPBE": 0.69}, {"member": "B as an interstitial", "note": "For B as an interstitial, at the boundary: its route along [11-1] passes a form with an atom on another element's site, and such routes weren't sought systematically.", "r²SCAN": 1.7, "PBEsol": 1.82, "RPBE": 1.69}, {"member": "N as an interstitial", "r²SCAN": 0.83, "PBEsol": 0.52, "RPBE": 0.54}, {"member": "O as an interstitial", "note": "For O as an interstitial, at the boundary: its lowest form also has Si of the clean cell over 0.7 Å from any site, as when the guest pushes an atom aside or takes its place. Its routes don't pass that form, so its barriers assume equilibrium between the forms, and leaving it may take more.", "r²SCAN": 0.9, "PBEsol": 0.88, "RPBE": 0.82}, {"member": "F as an interstitial", "note": "For F as an interstitial, at the boundary: its lowest form also has Si of the clean cell over 0.7 Å from any site, as when the guest pushes an atom aside or takes its place. Its routes don't pass that form, so its barriers assume equilibrium between the forms, and leaving it may take more. For F as an interstitial, at the boundary: the final single point at its highest point along [11-1] is magnetic, which lowers it by 0.07 eV in r²SCAN, and it wasn't relaxed in that state.", "r²SCAN": 1.5, "PBEsol": 1.56, "RPBE": 1.44}, {"member": "the Si interstitial", "r²SCAN": 1.01, "PBEsol": 1.14, "RPBE": 1.01}, {"member": "the Mo interstitial", "r²SCAN": 2.31, "PBEsol": 2.41, "RPBE": 2.2}], "agreement": {"margin": 0.05, "all methods": {"on_each_member's_sign": {"agree": 7, "disagree": 0}, "on_each_pair's_order": {"agree": 20, "disagree": 1}}, "PBEsol against r²SCAN": {"on_each_member's_sign": {"agree": 7, "disagree": 0}, "on_each_pair's_order": {"agree": 20, "disagree": 1}, "mean_difference": 0.03, "mean_absolute_difference_as_percent_of_the_mean_size": 9.7, "mean_absolute_difference_in_changes_between_members_as_percent_of_their_mean_size": 23.2}, "RPBE against r²SCAN": {"on_each_member's_sign": {"agree": 7, "disagree": 0}, "on_each_pair's_order": {"agree": 20, "disagree": 1}, "mean_difference": -0.0771, "mean_absolute_difference_as_percent_of_the_mean_size": 6.3, "mean_absolute_difference_in_changes_between_members_as_percent_of_their_mean_size": 16.5}}}, {"quantity": "segregation energy of the lowest state, in eV (negative where it's bound)", "methods_and_checks": ["r²SCAN forms and saddles in the DFT code, from a learned potential's search, with the other methods as single points on those structures, scaled to their own lattices. They're at 0 K, with one defect in a small periodic cell. Each migration barrier counts from the lowest state in its own cell, so a boundary that binds the mover can have a higher one than the crystal and still carry more. A migration barrier leaves out the cost of forming the defect. Antisites weren't sought beside a guest, while one of the host's own defects stands for any small group that was found with that atom less or more. Too few measurements could be compared to pass or fail our migration barriers in conducting compounds. The mean error of r²SCAN was 1.56 eV for 3 loosely measured activation energies of guests in films of TiN (205% of their size, with all of ours too high). Such measurements disagree widely, and a film may have open gaps between its grains. The perfect crystal's energy, from which a segregation energy counts, is corrected to a cell of 432 sites, by a method's own change there, or else by that of r²SCAN (or RPBE, for RPBE+D4). In MoSi2 and WSi2 a defect's energy can converge slowly with the cell's size. So a weak binding's sign may differ at a lower coverage. "], "members": [{"member": "H as an interstitial", "r²SCAN": -0.9, "RPBE": -0.85}, {"member": "B as an interstitial", "note": "For B as an interstitial, at the boundary: its route along [11-1] passes a form with an atom on another element's site, and such routes weren't sought systematically.", "r²SCAN": -1.33, "PBEsol": -1.48, "RPBE": -1.37}, {"member": "N as an interstitial", "r²SCAN": -1.55, "PBEsol": -1.21, "RPBE": -1.2}, {"member": "O as an interstitial", "note": "For O as an interstitial, at the boundary: its lowest form also has Si of the clean cell over 0.7 Å from any site, as when the guest pushes an atom aside or takes its place. Its routes don't pass that form, so its barriers assume equilibrium between the forms, and leaving it may take more.", "r²SCAN": -1.94, "PBEsol": -1.81, "RPBE": -1.76}, {"member": "F as an interstitial", "note": "For F as an interstitial, at the boundary: its lowest form also has Si of the clean cell over 0.7 Å from any site, as when the guest pushes an atom aside or takes its place. Its routes don't pass that form, so its barriers assume equilibrium between the forms, and leaving it may take more. For F as an interstitial, at the boundary: the final single point at its highest point along [11-1] is magnetic, which lowers it by 0.07 eV in r²SCAN, and it wasn't relaxed in that state.", "r²SCAN": -3.07, "PBEsol": -3.22, "RPBE": -3.01}, {"member": "the Si interstitial", "r²SCAN": -3.84, "PBEsol": -4.1, "RPBE": -3.77}, {"member": "the Mo interstitial", "r²SCAN": -5.55, "PBEsol": -5.86, "RPBE": -5.33}]}, {"quantity": "migration barrier in the easiest direction less the perfect crystal's, in eV", "methods_and_checks": ["r²SCAN forms and saddles in the DFT code, from a learned potential's search, with the other methods as single points on those structures, scaled to their own lattices. They're at 0 K, with one defect in a small periodic cell. Each migration barrier counts from the lowest state in its own cell, so a boundary that binds the mover can have a higher one than the crystal and still carry more. A migration barrier leaves out the cost of forming the defect. Antisites weren't sought beside a guest, while one of the host's own defects stands for any small group that was found with that atom less or more. Too few measurements could be compared to pass or fail our migration barriers in conducting compounds. The mean error of r²SCAN was 1.56 eV for 3 loosely measured activation energies of guests in films of TiN (205% of their size, with all of ours too high). Such measurements disagree widely, and a film may have open gaps between its grains."], "members": [{"member": "H as an interstitial", "r²SCAN": 0.32, "PBEsol": 0.39, "RPBE": 0.32}, {"member": "B as an interstitial", "note": "For B as an interstitial, at the boundary: its route along [11-1] passes a form with an atom on another element's site, and such routes weren't sought systematically."}, {"member": "N as an interstitial", "r²SCAN": -0.13, "PBEsol": -0.42, "RPBE": -0.33}, {"member": "O as an interstitial", "note": "For O as an interstitial, at the boundary: its lowest form also has Si of the clean cell over 0.7 Å from any site, as when the guest pushes an atom aside or takes its place. Its routes don't pass that form, so its barriers assume equilibrium between the forms, and leaving it may take more.", "r²SCAN": 0.04, "PBEsol": 0.01, "RPBE": 0.0}, {"member": "F as an interstitial", "note": "For F as an interstitial, at the boundary: its lowest form also has Si of the clean cell over 0.7 Å from any site, as when the guest pushes an atom aside or takes its place. Its routes don't pass that form, so its barriers assume equilibrium between the forms, and leaving it may take more. For F as an interstitial, at the boundary: the final single point at its highest point along [11-1] is magnetic, which lowers it by 0.07 eV in r²SCAN, and it wasn't relaxed in that state.", "r²SCAN": 1.04, "PBEsol": 1.32, "RPBE": 1.15}, {"member": "the Si interstitial", "r²SCAN": 0.59, "PBEsol": 0.72, "RPBE": 0.62}, {"member": "the Mo interstitial"}]}, {"quantity": "activation energy of that mover's dilute flux in the easiest direction less the perfect crystal's, in eV (with the segregation energy counted)", "methods_and_checks": ["r²SCAN forms and saddles in the DFT code, from a learned potential's search, with the other methods as single points on those structures, scaled to their own lattices. They're at 0 K, with one defect in a small periodic cell. Each migration barrier counts from the lowest state in its own cell, so a boundary that binds the mover can have a higher one than the crystal and still carry more. A migration barrier leaves out the cost of forming the defect. Antisites weren't sought beside a guest, while one of the host's own defects stands for any small group that was found with that atom less or more. Too few measurements could be compared to pass or fail our migration barriers in conducting compounds. The mean error of r²SCAN was 1.56 eV for 3 loosely measured activation energies of guests in films of TiN (205% of their size, with all of ours too high). Such measurements disagree widely, and a film may have open gaps between its grains. The perfect crystal's energy, from which a segregation energy counts, is corrected to a cell of 432 sites, by a method's own change there, or else by that of r²SCAN (or RPBE, for RPBE+D4). In MoSi2 and WSi2 a defect's energy can converge slowly with the cell's size. So a weak binding's sign may differ at a lower coverage. "], "members": [{"member": "H as an interstitial", "r²SCAN": -0.58, "PBEsol": -0.53, "RPBE": -0.53}, {"member": "B as an interstitial", "note": "For B as an interstitial, at the boundary: its route along [11-1] passes a form with an atom on another element's site, and such routes weren't sought systematically.", "r²SCAN": -1.79, "PBEsol": -1.61, "RPBE": -1.47}, {"member": "N as an interstitial", "r²SCAN": -1.68, "PBEsol": -1.63, "RPBE": -1.53}, {"member": "O as an interstitial", "note": "For O as an interstitial, at the boundary: its lowest form also has Si of the clean cell over 0.7 Å from any site, as when the guest pushes an atom aside or takes its place. Its routes don't pass that form, so its barriers assume equilibrium between the forms, and leaving it may take more.", "r²SCAN": -1.9, "PBEsol": -1.8, "RPBE": -1.76}, {"member": "F as an interstitial", "note": "For F as an interstitial, at the boundary: its lowest form also has Si of the clean cell over 0.7 Å from any site, as when the guest pushes an atom aside or takes its place. Its routes don't pass that form, so its barriers assume equilibrium between the forms, and leaving it may take more. For F as an interstitial, at the boundary: the final single point at its highest point along [11-1] is magnetic, which lowers it by 0.07 eV in r²SCAN, and it wasn't relaxed in that state.", "r²SCAN": -2.04, "PBEsol": -1.89, "RPBE": -1.86}, {"member": "the Si interstitial", "r²SCAN": -3.25, "PBEsol": -3.38, "RPBE": -3.14}, {"member": "the Mo interstitial", "r²SCAN": -4.63, "PBEsol": -4.67, "RPBE": -4.39}], "agreement": {"margin": 0.05, "all methods": {"on_each_member's_sign": {"agree": 7, "disagree": 0}, "on_each_pair's_order": {"agree": 20, "disagree": 1}}, "PBEsol against r²SCAN": {"on_each_member's_sign": {"agree": 7, "disagree": 0}, "on_each_pair's_order": {"agree": 20, "disagree": 0, "too_close_to_tell": 1}, "mean_difference": 0.0514, "mean_absolute_difference_as_percent_of_the_mean_size": 4.4, "mean_absolute_difference_in_changes_between_members_as_percent_of_their_mean_size": 8.8}, "RPBE against r²SCAN": {"on_each_member's_sign": {"agree": 7, "disagree": 0}, "on_each_pair's_order": {"agree": 20, "disagree": 1}, "mean_difference": 0.17, "mean_absolute_difference_as_percent_of_the_mean_size": 7.5, "mean_absolute_difference_in_changes_between_members_as_percent_of_their_mean_size": 7.1}}}]}